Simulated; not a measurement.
{"material": "Fd-3m Si(110) on Pnma LaCrO₃(001)", "family": "junctions of semiconductors and insulators", "design": {"substrate": "LaCrO3", "film": "Si", "fit": 1}, "method": "One abrupt interface between two stoichiometric slabs in vacuum, at 0 K, with the film strained to the substrate. Indices are on the axes of each space group's standard setting. Each crystal was relaxed beforehand in r²SCAN+rVV10 in VASP. The learned potential PET-MAD ranked its faces and endings, and with D3 chose the arrangement, and but for magnetic metals and some other magnets set the film's thinning and inner displacements and each slab's far face, which DFT holds as they are. r²SCAN+rVV10 in our DFT code (PAW, 480 eV, dipole correction) relaxed up to 6 Å on each side of the interface, and the same atoms of each slab alone, for up to three pairs of endings. The values are those of the pair with the highest work of separation less the cost of its two cuts, which is the potential's less what the bare slabs gain in DFT. Band edges are those of the unstrained bulk crystals in HSE06, plus any spin–orbit shift from r²SCAN in VASP, lined up by the atoms' potentials in each slab's middle, and followed to the interface along any field there.", "check_against_measurements": {"summary": "The valence offsets were compared with published measurements on 103 pairs, whatever face was measured, and the conduction offsets on 40, many of them derived from measured gaps. They were 0.91 and 0.93 eV off (root mean square). Half of the valence offsets were within 0.38 eV, but 19 missed by over 1 eV, and the worst by 3.9 eV. Sorted afterwards, those with a face that is said to be made neutral by a partly filled plane, or with a warning of a field, did no better than predicting no change, and those with a gap of over 6 eV were about 1.2 eV off. The work and the dipole are unchecked. About a fifth of the library was added after this comparison: most of its magnets, ordered alloys and semimetals, every crystal of over 24 atoms, and those with Pr, Nd or a noble gas.", "properties": {"valence offset": {"bar": "missed, with a mean error in a change of 0.92 eV, against a bar of 0.35 and 1.76 for predicting no change", "least_change_taken_as_resolved": "0.95 eV"}, "conduction offset": {"bar": "missed, with a mean error in a change of 0.70 eV, against a bar of 0.35 and 1.42 for predicting no change", "least_change_taken_as_resolved": "0.95 eV"}}}, "known_limit": "Our DFT code often warns that a k-mesh, which is shifted off Γ, lacks the crystal's symmetry. For 107 bulk crystals with that warning, the HSE06 gaps were within 0.1 eV of VASP's. Its effect on the slabs is untested.", "warnings": ["HSE06 can miss a magnet's gap by over 1 eV. It makes those of iron(III)'s and chromium(III)'s oxides too wide, and those of manganese(II)'s compounds too narrow.", "Nothing tests how far the two crystals would react in time, or whether this interface could be grown. Other faces, endings or oxygen contents can give very different values."], "caution": "Some of these results are doubtful; see the notes after them.", "substrate": {"formula": "LaCrO3", "space_group": "Pnma", "lattice_lengths_A": [5.47, 7.74, 5.513], "face": "(001)", "cells_in_the_ending": 1, "outer_planes_before_relaxing": "O₂, O at 1.1 Å, La₂Cr₂ at 1.5 Å, O at 1.9 Å (the cut goes through a plane of O₄, and leaves it partly filled, with O₂)", "on_the_relaxed_bare_face": "each element's outermost atom lies at a depth of 0.0 Å for O, 0.9 Å for La and 1.0 Å for Cr", "space_group_note": "The group is that without the spins. The cell was relaxed in a magnetic order of lower symmetry.", "hse06_gap_eV": 4.41, "r2scan_rvv10_gap_without_spin_orbit_coupling_eV": 2.45, "spin_orbit_coupling_included": false, "bare_ionisation_energy_eV": 6.42, "bare_electron_affinity_eV": 2.02}, "film": {"formula": "Si", "space_group": "Fd-3m", "lattice_lengths_A": [5.431, 5.431, 5.431], "face": "(110)", "cells_in_the_ending": 1, "outer_planes_before_relaxing": "Si₂, Si₂ at 1.9 Å", "note": "The lattice lengths are the unstrained crystal's, and the bare levels the strained film's.", "hse06_gap_eV": 1.12, "r2scan_rvv10_gap_without_spin_orbit_coupling_eV": 0.72, "spin_orbit_coupling_included": false, "bare_ionisation_energy_eV": 5.57, "bare_electron_affinity_eV": 4.45}, "fit": "2 cells of Si(110) on 1 of LaCrO₃(001), with [001] along [100], in 42.3 Å² and 122 atoms; the film is strained by +0.8% and +0.7% in the plane and −0.3% along its normal", "values": {"valence_offset_eV": 2.28, "conduction_offset_eV": -1.01, "work_of_separation_J_per_m2": 2.1, "shortest_distance_across_A": 1.72, "interface_dipole_eV": 1.42, "alignment": "straddling (type I), with the lower conduction edge in Si and the higher valence edge in Si"}, "standard_errors": {}, "definitions": {"valence_offset_eV": "The film's valence edge less the substrate's.", "conduction_offset_eV": "The film's conduction edge less the substrate's.", "work_of_separation_J_per_m2": "The energy to part the interface into two relaxed slabs, with the film still strained.", "shortest_distance_across_A": "The shortest distance between an atom of the substrate and one of the film.", "interface_dipole_eV": "How far joining raises the film's levels against the substrate's, from where a common vacuum level puts them."}, "search": ["the learned potential PET-MAD, with D3's dispersion, relaxed 32 placings of 2 pairs of endings, and has a work of separation of 1.91 J/m² for this one", "LaCrO₃ ends, before relaxing and in one cell of its face, in O₂, O at 1.1 Å, La₂Cr₂ at 1.5 Å, O at 1.9 Å (the cut goes through a plane of O₄, and leaves it partly filled, with O₂)", "Si ends, before relaxing and in one cell of its face, in Si₂, Si₂ at 1.9 Å", "the far face of Si, away from the interface, is capped with hydrogen, which the count of atoms includes", "the potential has no spin, and was given Ga in place of Cr"], "other_endings": ["in the same DFT with LaCrO₃ ending in O₂, O at 0.9 Å, La₂Cr₂ at 1.2 Å, O at 1.6 Å (the cut goes through a plane of O₄, and leaves it partly filled, with O₂), which ranks 0.09 J/m² behind: valence offset +2.64 eV, conduction offset −0.65 eV, dipole +1.95 eV and work of separation 2.09 J/m², with a bare ionisation energy of 6.25 eV for LaCrO₃ and Si–O nearest across (its joined cell's furthest atom, of O, moved 0.55 Å; less sure, for states deep in a bare slab's gap)"], "bonding": "shortest distance across 1.72 Å (Si–O, the film's atom first); contacts within 1.17 times their covalent radii and 0.7 Å of both atoms' shortest: Si–O 4.7 per nm² at 1.72–1.73 Å, Si–Cr 4.7 per nm² at 2.79 Å, Si–La 4.7 per nm² at 3.28–3.29 Å", "magnetism": ["bulk LaCrO₃ is antiferromagnetic, with 2.7 µB on Cr, which came lowest from 4 collinear starts in VASP's r²SCAN before it was relaxed, by 28 meV for each magnetic atom; longer and non-collinear orders weren't tried, and the real crystal's may differ", "in our DFT code's spheres, which differ from VASP's, its magnetic atoms nearest the interface have 2.3 to 2.4 µB on Cr, against 2.2 µB on Cr at the bare face; inside the slab they have 2.3 µB on Cr", "LaCrO₃'s cells are counted as magnetic ones, and its slab's moments needn't cancel", "LaCrO₃'s edges leave out spin–orbit coupling", "with spins started as in the bulk, the joined cell has 0.0 µB, and its parts 0.0"], "moments_of_the_structures_atoms_bohr_magnetons": [0.03, -0.05, 0.02, -0.0, 2.19, -2.18, -0.0, 0.04, -0.05, 0.0, 0.0, -0.04, 0.01, -0.0, -2.26, 2.28, 0.0, 0.02, 0.01, 0.01, 0.0, -0.0, -0.0, 0.0, 2.29, -2.32, 0.0, -0.0, -0.0, -0.0, -0.0, 0.0, 0.0, -0.0, -2.32, 2.32, -0.0, 0.0, 0.0, 0.0, -0.0, -0.01, -0.0, 0.0, 2.29, -2.31, -0.0, -0.0, 0.0, -0.0, -0.0, 0.0, 0.0, 0.0, -2.27, 2.29, -0.0, 0.0, -0.0, 0.0, -0.0, 0.0, -0.01, 0.0, 2.36, -2.32, 0.0, -0.01, -0.01, -0.0, -0.0, -0.0, 0.0, -0.0, -0.0, 0.0, 0.0, -0.0, -0.0, 0.0, 0.0, -0.0, -0.0, 0.0, 0.0, -0.0, -0.0, -0.0, -0.0, -0.01, -0.0, 0.01, 0.0, -0.04, -0.0, 0.0, -0.0, 0.0, 0.0, -0.0, -0.0, 0.0, 0.0, -0.0, -0.0, 0.0, 0.0, -0.0, -0.0, 0.0, 0.0, -0.0, 0.0, 0.0, 0.0, 0.0, -0.01, 0.01, 0.03, -0.0, -0.0, 0.0], "structure": {"cell_A": [[5.47, 0.0, 0.0], [0.0, 7.74, 0.0], [0.0, 0.0, 56.0]], "symbols": "O O O La Cr Cr La O O O O O O La Cr Cr La O O O O O O La Cr Cr La O O O O O O La Cr Cr La O O O O O O La Cr Cr La O O O O O O La Cr Cr La O O O O O O La Cr Cr La O O O Si Si Si Si Si Si Si Si Si Si Si Si Si Si Si Si Si Si Si Si Si Si Si Si H H Si Si Si Si Si Si Si Si Si Si Si Si Si Si Si Si Si Si Si Si Si Si Si Si H H", "substrate_atoms": 70, "positions_from_the_learned_potential_A": [[3.45, 3.74, 6.79], [1.65, 0.0, 6.78], [0.12, 5.61, 7.45], [2.62, 1.83, 7.83], [5.08, 3.85, 7.77], [0.14, 7.61, 7.83], [2.56, 5.69, 7.75], [0.04, 2.01, 7.96], [3.95, 7.51, 8.72], [4.21, 4.1, 9.41], [1.15, 7.55, 9.47], [1.42, 4.06, 9.27], [2.77, 1.89, 10.24], [5.42, 5.77, 10.59], [2.75, 3.86, 10.62], [2.71, 0.0, 10.64], [0.05, 2.0, 10.56], [2.8, 5.84, 10.95], [4.27, 0.26, 11.8], [4.19, 3.57, 11.96], [1.5, 0.29, 12.13], [1.5, 3.58, 12.13], [0.04, 5.8, 12.99], [2.85, 1.94, 13.35], [0.0, 3.87, 13.38], [0.0, 0.0, 13.38], [2.62, 5.8, 13.4], [5.43, 1.94, 13.76], [3.97, 7.45, 14.62], [3.97, 4.16, 14.62], [1.24, 7.45, 14.89], [1.24, 4.16, 14.89], [2.69, 1.94, 15.75], [5.36, 5.8, 16.11], [2.74, 3.87, 16.13], [2.74, 0.0, 16.13], [0.11, 1.94, 16.16], [2.78, 5.8, 16.52], [4.23, 0.29, 17.38], [4.23, 3.58, 17.38], [1.5, 0.29, 17.64], [1.5, 3.58, 17.64], [0.04, 5.8, 18.51], [2.85, 1.94, 18.86], [0.0, 3.87, 18.89], [0.0, 0.0, 18.89], [2.62, 5.8, 18.92], [5.43, 1.94, 19.27], [3.94, 7.46, 20.08], [4.06, 4.17, 20.24], [1.21, 7.64, 20.46], [1.32, 4.0, 20.33], [2.97, 1.96, 21.45], [0.0, 5.75, 21.61], [2.74, 3.9, 21.65], [2.79, 0.02, 21.62], [0.09, 1.92, 21.68], [2.53, 5.82, 21.85], [4.38, 7.59, 22.74], [4.05, 4.05, 23.17], [1.73, 0.34, 23.32], [1.38, 3.56, 23.1], [0.38, 5.83, 24.11], [2.84, 2.18, 24.48], [0.03, 3.9, 24.47], [0.07, 0.03, 24.28], [2.82, 5.97, 24.25], [5.12, 1.87, 24.14], [4.28, 7.32, 25.7], [2.14, 4.4, 25.81], [3.85, 3.1, 47.99], [2.52, 5.03, 47.99], [1.12, 5.03, 46.11], [5.24, 3.09, 46.11], [3.86, 3.09, 44.2], [2.51, 5.02, 44.2], [1.13, 5.02, 42.29], [5.24, 3.08, 42.29], [3.86, 3.08, 40.38], [2.5, 5.02, 40.38], [1.13, 5.02, 38.46], [5.24, 3.08, 38.46], [3.86, 3.08, 36.55], [2.5, 5.02, 36.55], [1.13, 5.02, 34.63], [5.24, 3.08, 34.63], [3.86, 3.08, 32.72], [2.5, 5.02, 32.72], [1.1, 5.02, 30.84], [5.23, 3.07, 30.78], [3.83, 3.09, 28.85], [2.52, 5.03, 28.98], [1.17, 4.91, 27.08], [5.22, 3.1, 26.94], [4.7, 3.1, 49.22], [1.67, 5.03, 49.22], [3.85, 6.97, 47.99], [2.52, 1.16, 47.99], [1.12, 1.16, 46.11], [5.24, 6.96, 46.11], [3.86, 6.96, 44.2], [2.51, 1.15, 44.2], [1.13, 1.15, 42.29], [5.24, 6.95, 42.29], [3.86, 6.95, 40.38], [2.5, 1.15, 40.38], [1.13, 1.15, 38.46], [5.24, 6.95, 38.46], [3.86, 6.95, 36.55], [2.5, 1.15, 36.55], [1.13, 1.15, 34.63], [5.24, 6.95, 34.63], [3.86, 6.95, 32.72], [2.5, 1.15, 32.72], [1.15, 1.16, 30.79], [5.25, 6.97, 30.82], [3.87, 6.96, 28.93], [2.49, 1.15, 28.85], [1.16, 1.16, 26.93], [5.26, 7.02, 27.04], [4.7, 6.97, 49.22], [1.67, 1.16, 49.22]], "relaxed_positions_A": [[3.45, 3.74, 6.79], [1.65, 0.0, 6.78], [0.12, 5.61, 7.45], [2.62, 1.83, 7.83], [5.08, 3.85, 7.77], [0.14, 7.61, 7.83], [2.56, 5.69, 7.75], [0.04, 2.01, 7.96], [3.95, 7.51, 8.72], [4.21, 4.1, 9.41], [1.15, 7.55, 9.47], [1.42, 4.06, 9.27], [2.77, 1.89, 10.24], [5.42, 5.77, 10.59], [2.75, 3.86, 10.62], [2.71, 0.0, 10.64], [0.05, 2.0, 10.56], [2.8, 5.84, 10.95], [4.27, 0.26, 11.8], [4.19, 3.57, 11.96], [1.5, 0.29, 12.13], [1.5, 3.58, 12.13], [0.04, 5.8, 12.99], [2.85, 1.94, 13.35], [0.0, 3.87, 13.38], [0.0, 0.0, 13.38], [2.62, 5.8, 13.4], [5.43, 1.94, 13.76], [3.97, 7.45, 14.62], [3.97, 4.16, 14.62], [1.24, 7.45, 14.89], [1.24, 4.16, 14.89], [2.69, 1.94, 15.75], [5.36, 5.8, 16.11], [2.74, 3.87, 16.13], [2.74, 0.0, 16.13], [0.11, 1.94, 16.16], [2.78, 5.8, 16.52], [4.23, 0.29, 17.38], [4.23, 3.58, 17.38], [1.5, 0.29, 17.64], [1.5, 3.58, 17.64], [0.04, 5.8, 18.51], [2.85, 1.94, 18.86], [0.0, 3.87, 18.89], [0.0, 0.0, 18.89], [2.62, 5.8, 18.92], [5.43, 1.94, 19.27], [3.93, 7.46, 20.08], [4.05, 4.18, 20.21], [1.19, 7.59, 20.44], [1.32, 4.05, 20.29], [2.92, 1.94, 21.38], [-0.03, 5.76, 21.63], [2.73, 3.89, 21.62], [2.76, 0.0, 21.62], [0.06, 1.9, 21.69], [2.57, 5.82, 21.85], [4.33, 7.68, 22.79], [4.02, 3.95, 23.13], [1.65, 0.28, 23.25], [1.36, 3.59, 22.97], [0.26, 5.82, 24.1], [2.81, 2.04, 24.43], [0.05, 3.86, 24.39], [0.04, 0.04, 24.36], [2.73, 5.84, 24.24], [5.21, 1.94, 24.19], [3.99, 7.32, 25.59], [1.63, 4.16, 25.63], [3.47, 2.93, 47.93], [2.14, 4.86, 47.93], [0.75, 4.86, 46.04], [4.86, 2.92, 46.04], [3.48, 2.92, 44.13], [2.13, 4.86, 44.13], [0.75, 4.85, 42.23], [4.86, 2.92, 42.23], [3.48, 2.92, 40.31], [2.13, 4.85, 40.31], [0.75, 4.85, 38.4], [4.86, 2.92, 38.4], [3.48, 2.92, 36.48], [2.13, 4.85, 36.48], [0.75, 4.85, 34.57], [4.86, 2.92, 34.57], [3.48, 2.92, 32.65], [2.13, 4.85, 32.65], [0.74, 4.85, 30.75], [4.86, 2.91, 30.73], [3.46, 2.92, 28.84], [2.14, 4.87, 28.86], [0.72, 4.72, 26.99], [4.76, 2.91, 26.91], [4.32, 2.93, 49.15], [1.29, 4.86, 49.16], [3.47, 6.8, 47.93], [2.14, 0.99, 47.93], [0.75, 0.99, 46.04], [4.86, 6.79, 46.04], [3.48, 6.79, 44.13], [2.13, 0.99, 44.13], [0.75, 0.98, 42.23], [4.86, 6.79, 42.23], [3.48, 6.79, 40.31], [2.13, 0.98, 40.31], [0.75, 0.98, 38.4], [4.86, 6.79, 38.4], [3.48, 6.79, 36.48], [2.13, 0.98, 36.48], [0.75, 0.98, 34.57], [4.86, 6.79, 34.57], [3.48, 6.79, 32.65], [2.13, 0.98, 32.65], [0.76, 0.98, 30.72], [4.87, 6.79, 30.74], [3.5, 6.79, 28.83], [2.13, 0.98, 28.8], [0.82, 1.03, 26.85], [4.93, 6.88, 26.96], [4.32, 6.8, 49.15], [1.29, 0.99, 49.16]], "largest_force_eV_per_A": 0.067}, "notes_on_the_results": {"warnings": ["LaCrO₃'s bare levels, and so the dipole, are those of its partly filled plane, and may be far from a real surface's. So may the line-up, where the crystals hardly bond.", "Alone, the slab of Si has states deep in its gap, as a face that isn't fully reconstructed does. Its bare levels, the dipole and the work may therefore be far from a real surface's, and so may the line-up where the crystals hardly bond."]}, "run_times": ["structure search with the learned potential PET-MAD and D3 (122 atoms): 495 s on 16 vCPUs (AMD EPYC).", "r²SCAN+rVV10 potentials and edges of a bulk crystal in our DFT code, 2 runs (2 to 20 atoms): 5 to 41 s each on 16 vCPUs (Intel Xeon).", "HSE06 band edges of a bulk crystal in our DFT code, 2 runs (2 to 20 atoms): 6 to 23 s each on 16 vCPUs (AMD EPYC, Intel Xeon).", "r²SCAN+rVV10 relaxation of a slab in our DFT code, 5 runs (52 to 122 atoms): 89 to 1,708 s each on 16 vCPUs (Intel Xeon).", "r²SCAN+rVV10 single point of a slab in our DFT code, 5 runs (52 to 122 atoms): 21 to 530 s each on 16 vCPUs (Intel Xeon)."]}